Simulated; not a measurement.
{"material": "F-43m InAs(110) on P-4m2 InGaAs₂(100) [zincblende (110)]", "family": "junctions of semiconductors and insulators", "design": {"substrate": "InGaAs2", "film": "InAs", "fit": 1}, "method": "One abrupt interface between two stoichiometric slabs in vacuum, at 0 K, with the film strained to the substrate. Indices are on the axes of each space group's standard setting. Each crystal was relaxed beforehand in r²SCAN+rVV10 in VASP. The learned potential PET-MAD ranked its faces and endings, and with D3 chose the arrangement, and but for magnetic metals and some other magnets set the film's thinning and inner displacements and each slab's far face, which DFT holds as they are. r²SCAN+rVV10 in our DFT code (PAW, 480 eV, dipole correction) relaxed up to 6 Å on each side of the interface, and the same atoms of each slab alone, for up to three pairs of endings. The values are those of the pair with the highest work of separation less the cost of its two cuts, which is the potential's less what the bare slabs gain in DFT. Band edges are those of the unstrained bulk crystals in HSE06, plus any spin–orbit shift from r²SCAN in VASP, lined up by the atoms' potentials in each slab's middle, and followed to the interface along any field there.", "check_against_measurements": {"summary": "The valence offsets were compared with published measurements on 103 pairs, whatever face was measured, and the conduction offsets on 40, many of them derived from measured gaps. They were 0.91 and 0.93 eV off (root mean square). Half of the valence offsets were within 0.38 eV, but 19 missed by over 1 eV, and the worst by 3.9 eV. Sorted afterwards, those with a face that is said to be made neutral by a partly filled plane, or with a warning of a field, did no better than predicting no change, and those with a gap of over 6 eV were about 1.2 eV off. The work and the dipole are unchecked. About a fifth of the library was added after this comparison: most of its magnets, ordered alloys and semimetals, every crystal of over 24 atoms, and those with Pr, Nd or a noble gas.", "properties": {"valence offset": {"bar": "missed, with a mean error in a change of 0.92 eV, against a bar of 0.35 and 1.76 for predicting no change", "least_change_taken_as_resolved": "0.95 eV"}, "conduction offset": {"bar": "missed, with a mean error in a change of 0.70 eV, against a bar of 0.35 and 1.42 for predicting no change", "least_change_taken_as_resolved": "0.95 eV"}}}, "known_limit": "Our DFT code often warns that a k-mesh, which is shifted off Γ, lacks the crystal's symmetry. For 107 bulk crystals with that warning, the HSE06 gaps were within 0.1 eV of VASP's. Its effect on the slabs is untested.", "warnings": ["Under this face, InGaAs₂'s ordered cell has planes with unlike shares of In and Ga, where a random alloy's are alike. So its bare levels and the values belong to this ordering and ending, and needn't be the alloy's.", "InGaAs₂ is a small ordered cell, which stands for a crystal whose mixed atoms are usually disordered. Its gap and band edges may differ from a random one's by a few tenths of an eV.", "Nothing tests how far the two crystals would react in time, or whether this interface could be grown. Other faces, endings or oxygen contents can give very different values."], "caution": "Some of these results are doubtful; see the notes after them.", "substrate": {"formula": "InGaAs2", "space_group": "P-4m2", "lattice_lengths_A": [4.129, 4.129, 5.929], "face": "(100)", "cells_in_the_ending": 1, "outer_planes_before_relaxing": "GaAs, InAs at 2.1 Å", "on_the_relaxed_bare_face": "each element's outermost atom lies at a depth of 0.0 Å for As, 0.8 Å for Ga and 2.2 Å for In", "hse06_gap_eV": 0.56, "r2scan_rvv10_gap_without_spin_orbit_coupling_eV": 0.33, "spin_orbit_coupling_included": true, "bare_ionisation_energy_eV": 5.18, "bare_electron_affinity_eV": 4.62}, "film": {"formula": "InAs", "space_group": "F-43m", "lattice_lengths_A": [6.088, 6.088, 6.088], "face": "(110)", "cells_in_the_ending": 1, "outer_planes_before_relaxing": "InAs, InAs at 2.2 Å", "on_the_relaxed_bare_face": "each element's outermost atom lies at a depth of 0.0 Å for As and 0.8 Å for In", "note": "The lattice lengths are the unstrained crystal's, and the bare levels the strained film's.", "hse06_gap_eV": 0.29, "r2scan_rvv10_gap_without_spin_orbit_coupling_eV": 0.12, "spin_orbit_coupling_included": true, "bare_ionisation_energy_eV": 5.05, "bare_electron_affinity_eV": 4.76}, "fit": "1 cell of InAs(110) on 1 of InGaAs₂(100), with [1-10] along [010], in 24.5 Å² and 46 atoms; the film is strained by −2.6% and −4.1% in the plane and +2.7% along its normal", "values": {"valence_offset_eV": -0.06, "conduction_offset_eV": -0.33, "work_of_separation_J_per_m2": 1.48, "shortest_distance_across_A": 2.45, "interface_dipole_eV": -0.19, "alignment": "between types I and II, as the two valence edges are nearly level"}, "standard_errors": {}, "definitions": {"valence_offset_eV": "The film's valence edge less the substrate's.", "conduction_offset_eV": "The film's conduction edge less the substrate's.", "work_of_separation_J_per_m2": "The energy to part the interface into two relaxed slabs, with the film still strained.", "shortest_distance_across_A": "The shortest distance between an atom of the substrate and one of the film.", "interface_dipole_eV": "How far joining raises the film's levels against the substrate's, from where a common vacuum level puts them."}, "search": ["the learned potential PET-MAD, with D3's dispersion, relaxed 32 placings of 2 pairs of endings, and has a work of separation of 1.45 J/m² for this one", "InGaAs₂ ends, before relaxing and in one cell of its face, in GaAs, InAs at 2.1 Å", "InAs ends, before relaxing and in one cell of its face, in InAs, InAs at 2.2 Å", "InGaAs₂'s indices are on its ordered cell's axes, and its (100) is the (110) face of its parent zincblende"], "other_endings": ["in the same DFT with InGaAs₂ ending in InAs, GaAs at 2.1 Å, which ranks 0.05 J/m² behind: valence offset −0.03 eV, conduction offset −0.30 eV, dipole +0.06 eV and work of separation 1.43 J/m², with a bare ionisation energy of 4.96 eV for InGaAs₂ and As–In nearest across (its joined cell's furthest atom, of As, moved 0.08 Å)"], "bonding": "shortest distance across 2.45 Å (As–Ga, the film's atom first); contacts within 1.17 times their covalent radii and 0.7 Å of both atoms' shortest: As–Ga 4.1 per nm² at 2.45 Å, In–As 4.1 per nm² at 2.61 Å", "structure": {"cell_A": [[4.129, 0.0, 0.0], [0.0, 5.929, 0.0], [0.0, 0.0, 60.48]], "symbols": "In As Ga As In As Ga As In As Ga As In As Ga As In As Ga As In As Ga As In As In As In As In As In As In As In As In As In As In As In As", "substrate_atoms": 24, "positions_from_the_learned_potential_A": [[4.12, 5.51, 7.23], [2.06, 4.1, 6.59], [2.07, 2.98, 8.79], [0.0, 1.6, 8.84], [0.0, 5.92, 10.93], [2.06, 4.31, 10.91], [2.06, 2.96, 12.98], [0.0, 1.6, 12.98], [0.0, 0.0, 15.04], [2.06, 4.33, 15.04], [2.06, 2.96, 17.11], [0.0, 1.6, 17.11], [0.0, 0.0, 19.17], [2.06, 4.33, 19.17], [2.06, 2.96, 21.23], [0.0, 1.6, 21.23], [0.0, 0.0, 23.3], [2.06, 4.33, 23.3], [2.06, 2.96, 25.36], [4.12, 1.59, 25.37], [4.12, 0.0, 27.44], [2.05, 4.33, 27.41], [2.05, 2.96, 29.46], [4.12, 1.6, 29.51], [4.09, 5.44, 53.13], [2.03, 4.1, 53.89], [2.03, 2.95, 51.5], [4.1, 1.38, 51.35], [4.1, 5.87, 49.15], [2.03, 4.31, 49.22], [2.03, 2.93, 46.98], [4.1, 1.38, 46.98], [4.1, 5.9, 44.77], [2.03, 4.34, 44.77], [2.03, 2.93, 42.56], [4.1, 1.38, 42.56], [4.1, 5.9, 40.35], [2.03, 4.34, 40.35], [2.03, 2.93, 38.14], [4.1, 1.38, 38.14], [4.1, 5.89, 35.96], [2.04, 4.33, 35.93], [2.04, 2.94, 33.71], [4.11, 1.38, 33.77], [4.11, 5.91, 31.57], [2.05, 4.34, 31.48]], "relaxed_positions_A": [[4.12, 5.51, 7.23], [2.06, 4.1, 6.59], [2.07, 2.98, 8.79], [0.0, 1.6, 8.84], [0.0, 5.92, 10.93], [2.06, 4.31, 10.91], [2.06, 2.96, 12.98], [0.0, 1.6, 12.98], [0.0, 0.0, 15.04], [2.06, 4.33, 15.04], [2.06, 2.96, 17.11], [0.0, 1.6, 17.11], [0.0, 0.0, 19.17], [2.06, 4.33, 19.17], [2.06, 2.96, 21.23], [0.0, 1.6, 21.23], [0.0, 0.0, 23.3], [2.06, 4.33, 23.3], [2.06, 2.96, 25.36], [4.12, 1.59, 25.37], [4.12, 0.0, 27.44], [2.05, 4.33, 27.41], [2.05, 2.96, 29.46], [4.12, 1.6, 29.51], [4.09, 5.44, 53.13], [2.03, 4.1, 53.89], [2.03, 2.95, 51.5], [4.1, 1.38, 51.35], [4.1, 5.87, 49.15], [2.03, 4.31, 49.22], [2.03, 2.93, 46.98], [4.1, 1.38, 46.98], [4.1, 5.9, 44.77], [2.03, 4.34, 44.77], [2.03, 2.93, 42.56], [4.1, 1.38, 42.56], [4.1, 5.9, 40.35], [2.03, 4.34, 40.35], [2.03, 2.93, 38.14], [4.1, 1.38, 38.14], [4.1, 5.89, 35.96], [2.04, 4.33, 35.93], [2.04, 2.94, 33.71], [4.11, 1.38, 33.77], [4.11, 5.91, 31.57], [2.05, 4.34, 31.48]], "largest_force_eV_per_A": 0.043}, "notes_on_the_results": {"warnings": ["r²SCAN all but closes InAs's gap, so its edges are less sure."]}, "run_times": ["structure search with the learned potential PET-MAD and D3 (46 atoms): 113 s on 16 vCPUs (AMD EPYC).", "r²SCAN+rVV10 potentials and edges of a bulk crystal in our DFT code, 2 runs (2 to 4 atoms): 4 to 6 s each on 16 vCPUs (AMD EPYC).", "HSE06 band edges of a bulk crystal in our DFT code, 2 runs (2 to 4 atoms): 6 to 7 s each on 16 vCPUs (AMD EPYC).", "r²SCAN+rVV10 relaxation of a slab in our DFT code, 5 runs (22 to 46 atoms): 46 to 112 s each on 16 vCPUs (Intel Xeon).", "r²SCAN+rVV10 single point of a slab in our DFT code, 5 runs (22 to 46 atoms): 26 to 115 s each on 16 vCPUs (Intel Xeon)."]}